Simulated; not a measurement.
{"film": "amorphous In–Ga–Zn oxide (In:Ga:Zn = 1:1:2)", "defect": "an added H₂ molecule", "series": "H₂ molecules in amorphous In–Ga–Zn oxide (In:Ga:Zn = 1:1:2), from site to site", "method": "Plane-wave PAW DFT in our DFT code, at the one k-point (¼, ¼, ¼) and at the film's own fixed lattice. r²SCAN found the structures, with the middle of a smooth cutoff at 330 eV in the searches and then at 540 eV. HSE06, DD-PBE0 and HISS are single points at those structures, at 510 eV. DD-PBE0 has 1/ε∞ = 0.28 of exact exchange, by the film's calculated ε∞, and HISS is a double range-separated hybrid. An even number of electrons was relaxed without spin, and then tested for a lower magnetic state in r²SCAN, but in the hybrids only at saddles with a narrow gap. \"HSE06, relaxed\" is no single point, but has each structure converged again in HSE06. At each charge DFT relaxed starting structures about the site, and for a full shell that stayed there a learned potential proposed more. The lowest form at the site was taken, which needn't be the lowest in the cell. Where hops were searched, it then settled, step by step, into any lower minimum that it reaches with its electrons kept, either over less than 0.2 eV or, if that minimum is no hop away, by a way no higher than its lowest hop. Values are for the settled form unless they say otherwise. Only intact H₂ was searched, and a split pair may lie lower. Its turning is treated as a harmonic vibration, which is crude in a wide void. A hop moves an O or H by over 1.5 Å to another site, or changes what an H is bonded to. It keeps any trapped electrons at every minimum and saddle on its way, and in r²SCAN has a barrier back of at least 0.15 eV. Its barrier is r²SCAN's highest saddle over the start, with no zero-point energy or correction for images. Where it has several, those within 0.1 eV of that one were tested too, and some lower ones, as where its prefactor is large. Its rate adds the waiting time over any of them that lengthens the wait by a quarter or more in some method. An untested one may still be the slowest. A rate is along that one way, and counts no time in any minimum but the start. A hop's end may fall further. A single hop may be undone, so these aren't the activation energies of diffusion. Climbing-image nudged elastic bands (NEBs) ran towards the likeliest neighbouring minima. A saddle was sought at each hump, and any that converged was relaxed down both sides, until saddles, or NEBs with no hump, joined the two ends, or a few rounds had run. The lowest hops found are given, with each sort of end in turn. Rates are from harmonic transition-state theory with quantum modes and no thermal expansion, times Skodje and Truhlar's tunnelling factor for a parabolic barrier. A prefactor is one saddle's rate divided by exp(−barrier/kT), so it includes the zero-point energy, which the barrier leaves out. Every method's rate has r²SCAN's prefactor, in which any other mode within 15 cm⁻¹ of zero counts as 15. The modes are the whole cell's, at the lower cutoff. Structures and charges are r²SCAN's. In, Ga and Zn count as bonded to O within 2.65, 2.35 and 2.5 Å, and to H within 2.45, 2.2 and 2.25. A bond to O is broken or made if it passes that by 0.15 Å on both sides. Coordinates are in Å from the O, the vacant site, the H or the middle of two H.", "film's_making": "The film is modelled by 8 cubic, periodic and stoichiometric cells of 162 atoms, with no surface and no hydrogen of their own. A learned potential cooled each from a melt, at 30 K/ps from 1,900 to 700 K, at no pressure. Most compositions were cooled more slowly, but those like this one then tend to crystallise. r²SCAN relaxed the cells to zero pressure, though a cube keeps a shear stress of about 1 GPa, and aged them: it put a vacancy (neutral, and +2) or a proton at each O, or a hydride beside each metal atom, relaxed, undid that and relaxed again, and kept any form that was over 0.04 eV lower with no O–O or metal–metal bond. A wider search can still find lower ones. A sputtered or ALD film isn't made so, and its structure may differ.", "known_errors": "At 34 sites r²SCAN's search was repeated with twice the effort and another seed. Of their 50 lowest barriers, 37 stayed within 0.05 eV. The rest moved by a median of 24%, and three several-fold, mostly as the defect began in another form. At the full cutoff and with opposite finite differences, 12 hops' r²SCAN prefactors moved by 0.08 of a decade (root mean square; 20%), but the harmonic approximation itself wasn't tested. Converged again in cells eight times as large, in r²SCAN at the lower cutoff, 61 barriers moved by 0.10 eV (root mean square; 12% of their mean), and most where the defect rearranges the film widely. Nine more had saddles whose filled level lay over r²SCAN's conduction edge or within 0.3 eV of it, and at least four of those ionised. Even with their electrons kept at the defect, the nine fell by 25% on average (17% in HSE06 at those structures), and two by over 75%. At the same structures, 31 r²SCAN barriers differed in VASP by 0.05 eV (root mean square; 6%). Against the RPA at the same structures, 36 barriers of defects with H were on average 12% lower in r²SCAN, and 7 to 8% in HSE06 and DD-PBE0, while HISS's scattered by 12%. For 24 of bare vacancies, the root mean square difference was 5% in HSE06 and DD-PBE0, 10% in r²SCAN and 14% in HISS.", "lab_check": "We found no measured barrier or rate that is known to be this defect's, so these values are unchecked. Models of films' anneals and transistors' drift that were built on like calculations have missed their tests against measurements.", "cell": {"atoms": "In18 Ga18 Zn36 O90", "side_Å": 12.81, "film's_density_g/cm³": 5.67}, "site": "cell 1, site 152, an O that was chosen beside its cell's widest void", "charges": [{"charge": "0", "start": {"hydrogen_is": "H₂", "hydrogen": [{"nearest_O_Å": 2.561, "other_H_Å": 0.749, "Bader_charge_e": 0.02}, {"nearest_O_Å": 2.483, "other_H_Å": 0.749, "Bader_charge_e": -0.04}]}, "search": "33 relaxations at neighbouring places, 26 NEBs and 29 saddles", "hops": [{"hop": "from H₂ to one H on metal and a hydroxyl", "saddles_on_the_way": 3, "H_moves_Å": [1.28, 2.46], "film's_change": {"furthest_move": "Zn by 1.68 Å", "move_over_0.5_Å": "2 Zn and 5 O", "bonds_broken": "4 Zn–O", "bonds_made": "2 In–O and 4 Zn–O"}, "saddle": {"its_unstable_mode_moves_most": "H", "hydrogen": [{"nearest_O_Å": 2.323, "its_metals": "Zn at 1.72 Å (3 O)", "other_H_Å": 0.885, "Bader_charge_e": -0.27}, {"nearest_O_Å": 1.443, "next_O_Å": 2.73, "between_those_O_Å": 2.92, "nearest_O's_metals": "Zn at 1.90 Å (5 O), Zn at 1.98 Å (4 O), In at 2.13 Å (6 O)", "its_metals": "Zn at 1.90 Å (3 O)", "other_H_Å": 0.885, "Bader_charge_e": 0.29}], "atoms_within_3.5_Å_of_the_moving_H_xyz": "H 0.00 0.00 0.00; H -0.17 -0.72 0.48; O 0.11 1.25 -0.71; Zn 0.81 -0.05 1.72; Zn -1.81 1.52 -0.35; Zn 0.32 0.79 -2.55; O -1.26 -0.79 -2.29; In 2.04 2.06 -0.33; O 1.96 1.55 1.69; O -3.02 0.04 0.01; O 1.83 -1.56 2.12; Ga -2.87 -1.07 -1.42; O -0.08 0.30 3.42; O 1.47 -0.73 -3.07", "imaginary_wavenumber_cm⁻¹": 543}, "end": {"hydrogen_is": "one H on metal and a hydroxyl", "hydrogen": [{"nearest_O_Å": 2.447, "its_metals": "Zn at 1.55 Å (3 O)", "other_H_Å": 1.512, "Bader_charge_e": -0.39}, {"nearest_O_Å": 0.995, "next_O_Å": 2.52, "between_those_O_Å": 2.85, "nearest_O's_metals": "Zn at 1.95 Å (4 O), Zn at 2.06 Å (4 O), In at 2.21 Å (6 O)", "other_H_Å": 1.512, "Bader_charge_e": 0.57}]}, "end_over_the_start_eV": {"r²SCAN": 0.23, "HSE06": 0.18, "DD-PBE0": 0.16, "HISS": 0.18, "HSE06, relaxed": 0.19}, "barrier_eV": {"r²SCAN": 0.66, "HSE06": 0.62, "DD-PBE0": 0.61, "HISS": 0.61, "HSE06, relaxed": 0.64}, "barrier's_range_across_methods": {"eV": 0.05, "percent_of_their_mean": 7}, "zero-point_change_eV": 0.04, "rates": {"100 °C": {"prefactor_THz": 0.099, "log10_of_the_rate_per_second": {"r²SCAN": 2.1, "HSE06": 2.6, "DD-PBE0": 2.7, "HISS": 2.7, "HSE06, relaxed": 2.4}, "range_in_decades": 0.6, "H's_rate_over_D's": 1.8}, "250 °C": {"prefactor_THz": 0.084, "log10_of_the_rate_per_second": {"r²SCAN": 4.6, "HSE06": 4.9, "DD-PBE0": 5.0, "HISS": 5.0, "HSE06, relaxed": 4.8}, "range_in_decades": 0.4, "H's_rate_over_D's": 1.8}, "400 °C": {"prefactor_THz": 0.071, "log10_of_the_rate_per_second": {"r²SCAN": 5.9, "HSE06": 6.2, "DD-PBE0": 6.3, "HISS": 6.2, "HSE06, relaxed": 6.1}, "range_in_decades": 0.3, "H's_rate_over_D's": 1.8}}}, {"hop": "H₂ moves to another place", "saddles_on_the_way": 2, "H_moves_Å": [4.35, 5.17], "film's_change": {"furthest_move": "O by 0.20 Å"}, "saddle": {"its_unstable_mode_moves_most": "H", "hydrogen": [{"nearest_O_Å": 1.833, "other_H_Å": 0.755, "Bader_charge_e": 0.1}, {"nearest_O_Å": 2.021, "other_H_Å": 0.755, "Bader_charge_e": -0.13}], "atoms_within_3.5_Å_of_the_moving_H_xyz": "H 0.00 0.00 0.00; H 0.74 0.16 0.05; O -1.59 -1.02 0.72; Ga -0.08 -1.93 1.21; Zn -2.05 -0.21 -1.10; Zn -0.92 2.29 0.26; O 0.38 2.29 -1.05; O 2.51 0.53 -0.19; O 1.44 -1.27 2.00; O -1.01 -0.18 -2.73; O 0.19 -2.92 -0.34; O -2.62 1.52 -0.26; In 2.47 -0.33 -2.04; In 2.23 2.66 -0.22", "imaginary_wavenumber_cm⁻¹": 291}, "end": {"hydrogen_is": "H₂", "hydrogen": [{"nearest_O_Å": 2.127, "its_metals": "In at 2.35 Å (5 O)", "other_H_Å": 0.753, "Bader_charge_e": 0.07}, {"nearest_O_Å": 2.238, "its_metals": "In at 2.40 Å (5 O)", "other_H_Å": 0.753, "Bader_charge_e": -0.09}]}, "end_over_the_start_eV": {"r²SCAN": 0.45, "HSE06": 0.45, "DD-PBE0": 0.44, "HISS": 0.45, "HSE06, relaxed": 0.44}, "barrier_eV": {"r²SCAN": 0.67, "HSE06": 0.68, "DD-PBE0": 0.68, "HISS": 0.72, "HSE06, relaxed": 0.68}, "barrier's_range_across_methods": {"eV": 0.05, "percent_of_their_mean": 7}, "zero-point_change_eV": 0.02, "rates": {"100 °C": {"prefactor_THz": 1.0, "log10_of_the_rate_per_second": {"r²SCAN": 2.9, "HSE06": 2.9, "DD-PBE0": 2.8, "HISS": 2.3, "HSE06, relaxed": 2.8}, "range_in_decades": 0.6, "H's_rate_over_D's": 1.2}, "250 °C": {"prefactor_THz": 1.1, "log10_of_the_rate_per_second": {"r²SCAN": 5.6, "HSE06": 5.5, "DD-PBE0": 5.5, "HISS": 5.1, "HSE06, relaxed": 5.5}, "range_in_decades": 0.5, "H's_rate_over_D's": 1.3}, "400 °C": {"prefactor_THz": 1.1, "log10_of_the_rate_per_second": {"r²SCAN": 7.0, "HSE06": 7.0, "DD-PBE0": 7.0, "HISS": 6.7, "HSE06, relaxed": 7.0}, "range_in_decades": 0.4, "H's_rate_over_D's": 1.4}}}, {"hop": "from H₂ to one H on metal and a hydroxyl", "saddles_on_the_way": 1, "H_moves_Å": [1.96, 0.72], "film's_change": {"furthest_move": "Zn by 0.88 Å", "move_over_0.5_Å": "1 Zn and 1 O", "bonds_broken": "1 Zn–O", "bonds_made": "2 Zn–O"}, "saddle": {"its_unstable_mode_moves_most": "H", "hydrogen": [{"nearest_O_Å": 1.289, "next_O_Å": 2.65, "between_those_O_Å": 2.83, "nearest_O's_metals": "In at 2.09 Å (6 O), Zn at 2.17 Å (4 O), In at 2.27 Å (6 O)", "other_H_Å": 0.973, "Bader_charge_e": 0.37}, {"nearest_O_Å": 2.256, "its_metals": "Zn at 1.83 Å (4 O)", "other_H_Å": 0.973, "Bader_charge_e": -0.39}], "atoms_within_3.5_Å_of_the_moving_H_xyz": "H 0.00 0.00 0.00; H 0.01 0.46 -0.86; O -0.10 -0.44 1.21; Zn 1.06 1.96 -0.75; Zn -1.10 1.46 1.53; O -2.52 0.75 0.37; In 1.83 -0.08 1.95; In -2.40 -1.13 -0.48; O 2.58 0.97 -0.12; O 0.45 2.53 1.10; O -1.07 -2.25 -1.55; In -0.58 -2.39 2.27", "imaginary_wavenumber_cm⁻¹": 857}, "end": {"hydrogen_is": "one H on metal and a hydroxyl", "hydrogen": [{"nearest_O_Å": 0.988, "next_O_Å": 2.68, "between_those_O_Å": 2.88, "nearest_O's_metals": "In at 2.11 Å (6 O), In at 2.28 Å (6 O), Zn at 2.44 Å (5 O)", "other_H_Å": 1.595, "Bader_charge_e": 0.56}, {"nearest_O_Å": 2.545, "its_metals": "Zn at 1.61 Å (3 O)", "other_H_Å": 1.595, "Bader_charge_e": -0.44}]}, "end_over_the_start_eV": {"r²SCAN": 0.35, "HSE06": 0.34, "DD-PBE0": 0.35, "HISS": 0.44, "HSE06, relaxed": 0.34}, "barrier_eV": {"r²SCAN": 0.67, "HSE06": 0.72, "DD-PBE0": 0.75, "HISS": 0.89, "HSE06, relaxed": 0.73}, "barrier's_range_across_methods": {"eV": 0.22, "percent_of_their_mean": 29}, "zero-point_change_eV": -0.05, "rates": {"100 °C": {"prefactor_THz": 7.1, "log10_of_the_rate_per_second": {"r²SCAN": 3.8, "HSE06": 3.1, "DD-PBE0": 2.7, "HISS": 0.8, "HSE06, relaxed": 3.0}, "range_in_decades": 3.0, "H's_rate_over_D's": 3.0}, "250 °C": {"prefactor_THz": 2.8, "log10_of_the_rate_per_second": {"r²SCAN": 6.0, "HSE06": 5.5, "DD-PBE0": 5.2, "HISS": 3.8, "HSE06, relaxed": 5.4}, "range_in_decades": 2.1, "H's_rate_over_D's": 2.5}, "400 °C": {"prefactor_THz": 1.7, "log10_of_the_rate_per_second": {"r²SCAN": 7.2, "HSE06": 6.8, "DD-PBE0": 6.6, "HISS": 5.5, "HSE06, relaxed": 6.8}, "range_in_decades": 1.6, "H's_rate_over_D's": 2.2}}}]}], "note_on_the_runs": "A run of rough relaxations has up to four, with the time of all and the steps of the longest.", "run_times": ["rough r²SCAN relaxations of a search, in our DFT code, 9 runs (164 atoms): 114 to 673 s each on 8 vCPUs (AMD EPYC).", "rough r²SCAN bands, with their saddles and descents, in our DFT code, 26 runs (164 atoms): 162 to 2,285 s each on 8 vCPUs (AMD EPYC).", "r²SCAN saddle search and single point, in our DFT code, 3 runs (164 atoms): 242 to 304 s each on 8 vCPUs (AMD EPYC).", "single points in HSE06, DD-PBE0, HISS, with the search for lower states, in our DFT code, 6 runs (164 atoms): 37 to 60 s each on one H200.", "HSE06 saddle search and single point, in our DFT code, 3 runs (164 atoms): 28 to 33 s each on one H200.", "r²SCAN relaxation and single point, in our DFT code, 3 runs (164 atoms): 176 to 257 s each on 8 vCPUs (AMD EPYC).", "HSE06 relaxation and single point, in our DFT code, 3 runs (164 atoms): 22 to 31 s each on one H200.", "the whole cell's rough r²SCAN force constants, by finite differences, in our DFT code, 4 runs (164 atoms): 157 to 213 s each on one H200."]}